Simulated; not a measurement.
{"formula": "LaPtGaAl2", "space_group": "I4mm", "property": "orbital make-up of the electronic states", "method": {"name": "r²SCAN, with Löwdin's projections of the states", "program": "our DFT code", "known_error": "In our tests on 61 crystals, our DFT code and VASP agreed within 0.05 eV on a centre and 1 point on a share nine times in ten, but another choice of orbitals often changes a share by 10 to 60% of itself, and typically moves a centre by 0.1 eV, or by 0.3 for an early metal's d and 0.7 for a metal's p."}, "notes": ["Our DFT code projects the states on free atoms' orbitals, made orthogonal by Löwdin's method, and our own script averages over energy, so counts and shares are approximate.", "A shell's centre is the mean energy of the middle 80% of its filled states, over all its element's atoms, and its marks are the means around their 10% and 90% points. Its count includes its share of the bonds, so a formally empty shell has one too.", "Energies are from the Fermi level, and states are counted down to −12 eV, or −17 for La 5d, Ga 4s, Ga 4p and Al 3p. A shell may have gaps between its marks, so its centre is a mean and needn't be a level. Weight in a distant band can pull a mark far out, and the centre too.", "Densities of states are of both spins, and are converged to about 5%, except beside narrow peaks and in dips. Those at the Fermi level are averaged over about 0.1 eV, so beside a steep edge they take in its tail.", "The rest of the states lies in shells that aren't named, such as most elements' outer s, or in no orbital, as between the atoms. Most metals' empty p shells aren't projected on, so their neighbours' counts and shares take in part of that weight.", "The d shell of La is wide enough to take in part of the neighbours' states, so its weight in the filled states and at the Fermi level can be too high.", "The f shell of La is empty in the free atom, so its count is mixed in from other states, and its weight in the filled states and at the Fermi level depends much on the projection.", "These states are calculated without spin–orbit coupling, which would split Pt 5d."], "structure": {"cell": {"a": 4.298, "c": 10.862}, "sites": [["La", "2a", 0, 0, 0], ["Pt", "2a", 0, 0, 0.3553], ["Ga", "2a", 0, 0, 0.5883], ["Al", "4b", 0, 0.5, 0.2403]], "relaxed_in": "r²SCAN", "starting_structure": "a guess, made by putting other elements into another crystal's structure, and relaxing or resizing it with learned potentials"}, "values": {"filled_shells": {"La 5d": {"electrons_per_atom": 2.1, "centre_eV": -2.31, "lower_mark_eV": -6.5, "upper_mark_eV": -0.3}, "La 4f": {"electrons_per_atom": 0.2, "centre_eV": -1.65, "lower_mark_eV": -4.9, "upper_mark_eV": -0.2}, "Pt 5d": {"electrons_per_atom": 9.0, "centre_eV": -3.86, "lower_mark_eV": -5.1, "upper_mark_eV": -2.2}, "Ga 4s": {"electrons_per_atom": 1.1, "centre_eV": -6.39, "lower_mark_eV": -8.7, "upper_mark_eV": -2.5}, "Ga 4p": {"electrons_per_atom": 2.3, "centre_eV": -2.59, "lower_mark_eV": -6.8, "upper_mark_eV": -0.6}, "Al 3p": {"electrons_per_atom": 2.0, "centre_eV": -3.38, "lower_mark_eV": -7.6, "upper_mark_eV": -0.5}}, "states_at_the_fermi_level_per_eV_per_atom": 0.48, "mean_states_per_eV_per_atom_in_ranges_from_the_fermi_level": {"−1.5 to 0 eV": 0.56, "−0.3 to 0 eV": 0.5, "0 to 0.3 eV": 0.4, "0 to 1.5 eV": 0.31}, "shares_at_the_fermi_level_percent": {"La 5d": 35, "Al 3p": 32, "Ga 4p": 10, "Pt 5d": 9, "La 4f": 4, "Ga 4s": 1, "the rest": 10}, "states_at_the_fermi_level_per_eV_per_atom_of_its_element": {"La 5d": 0.84, "La 4f": 0.096, "Pt 5d": 0.21, "Ga 4s": 0.025, "Ga 4p": 0.25, "Al 3p": 0.38}}, "ground_state": {"method": "r²SCAN", "program": "our DFT code", "energy_above_hull_meV_per_atom": 0, "magnetic_order": "none"}, "notes_on_the_results": {"notes": ["Within 1.5 eV of the Fermi level the density of states, per eV and atom and averaged over about 0.1 eV, is highest (0.68) at the upper end of that range. Within 1.5 eV of the Fermi level it is lowest (0.20) at +0.95 eV."]}, "run_times": {"this_property": ["Our DFT code, r²SCAN single point with density of states (5 atoms, 9×9×9 k-mesh, 17×17×17 k-mesh for the density of states): 58 s on 4 vCPUs (AMD EPYC)."]}}